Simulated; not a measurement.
{"material": "P-3m1 CaCd₂As₂(0001) on Pa-3 RuTe₂(111)", "family": "junctions of semiconductors and insulators", "design": {"substrate": "RuTe2", "film": "CaCd2As2", "fit": 1}, "method": "One abrupt interface between two stoichiometric slabs in vacuum, at 0 K, with the film strained to the substrate. Indices are on the axes of each space group's standard setting. Each crystal was relaxed beforehand in r²SCAN+rVV10 in VASP. The learned potential PET-MAD ranked its faces and endings, and with D3 chose the arrangement, and but for magnetic metals and some other magnets set the film's thinning and inner displacements and each slab's far face, which DFT holds as they are. r²SCAN+rVV10 in our DFT code (PAW, 480 eV, dipole correction) relaxed up to 6 Å on each side of the interface, and the same atoms of each slab alone, for up to three pairs of endings. The values are those of the pair with the highest work of separation less the cost of its two cuts, which is the potential's less what the bare slabs gain in DFT. Band edges are those of the unstrained bulk crystals in HSE06, plus any spin–orbit shift from r²SCAN in VASP, lined up by the atoms' potentials in each slab's middle, and followed to the interface along any field there.", "check_against_measurements": {"summary": "The valence offsets were compared with published measurements on 103 pairs, whatever face was measured, and the conduction offsets on 40, many of them derived from measured gaps. They were 0.91 and 0.93 eV off (root mean square). Half of the valence offsets were within 0.38 eV, but 19 missed by over 1 eV, and the worst by 3.9 eV. Sorted afterwards, those with a face that is said to be made neutral by a partly filled plane, or with a warning of a field, did no better than predicting no change, and those with a gap of over 6 eV were about 1.2 eV off. The work and the dipole are unchecked. About a fifth of the library was added after this comparison: most of its magnets, ordered alloys and semimetals, every crystal of over 24 atoms, and those with Pr, Nd or a noble gas.", "properties": {"valence offset": {"bar": "missed, with a mean error in a change of 0.92 eV, against a bar of 0.35 and 1.76 for predicting no change", "least_change_taken_as_resolved": "0.95 eV"}, "conduction offset": {"bar": "missed, with a mean error in a change of 0.70 eV, against a bar of 0.35 and 1.42 for predicting no change", "least_change_taken_as_resolved": "0.95 eV"}}}, "warnings": ["Nothing tests how far the two crystals would react in time, or whether this interface could be grown. Other faces, endings or oxygen contents can give very different values."], "caution": "Some of these results are doubtful; see the notes after them.", "substrate": {"formula": "RuTe2", "space_group": "Pa-3", "lattice_lengths_A": [6.417, 6.417, 6.417], "face": "(111)", "cells_in_the_ending": 1, "outer_planes_before_relaxing": "Te₃, Te at 0.9 Å, Ru₄ at 1.4 Å, Te at 1.8 Å", "on_the_relaxed_bare_face": "each element's outermost atom lies at a depth of 0.0 Å for Te and 1.2 Å for Ru", "hse06_gap_eV": 0.7, "r2scan_rvv10_gap_without_spin_orbit_coupling_eV": 0.26, "spin_orbit_coupling_included": true, "bare_ionisation_energy_eV": 5.9, "bare_electron_affinity_eV": 5.19}, "film": {"formula": "CaCd2As2", "space_group": "P-3m1", "lattice_lengths_A": [4.398, 4.398, 7.155], "face": "(0001)", "cells_in_the_ending": 1, "outer_planes_before_relaxing": "Cd, As at 0.9 Å, Ca at 2.6 Å", "on_the_relaxed_bare_face": "each element's outermost atom lies at a depth of 0.0 Å for Cd, 0.5 Å for As and 2.3 Å for Ca", "note": "The lattice lengths are the unstrained crystal's, and the bare levels the strained film's.", "hse06_gap_eV": 0.91, "r2scan_rvv10_gap_without_spin_orbit_coupling_eV": 0.77, "spin_orbit_coupling_included": true, "bare_ionisation_energy_eV": 4.44, "bare_electron_affinity_eV": 3.53}, "fit": "4 cells of CaCd₂As₂(0001) on 1 of RuTe₂(111), with [1-210] along [10-1], in 71.3 Å² and 152 atoms; the film is strained by +3.2% and +3.2% in the plane and −2.1% along its normal", "values": {"valence_offset_eV": 0.47, "conduction_offset_eV": 0.67, "work_of_separation_J_per_m2": 1.14, "shortest_distance_across_A": 2.73, "interface_dipole_eV": -0.99, "alignment": "staggered (type II), with the lower conduction edge in RuTe₂ and the higher valence edge in CaCd₂As₂"}, "standard_errors": {}, "definitions": {"valence_offset_eV": "The film's valence edge less the substrate's.", "conduction_offset_eV": "The film's conduction edge less the substrate's.", "work_of_separation_J_per_m2": "The energy to part the interface into two relaxed slabs, with the film still strained.", "shortest_distance_across_A": "The shortest distance between an atom of the substrate and one of the film.", "interface_dipole_eV": "How far joining raises the film's levels against the substrate's, from where a common vacuum level puts them."}, "search": ["the learned potential PET-MAD, with D3's dispersion, relaxed 32 placings of 2 pairs of endings, and has a work of separation of 1.12 J/m² for this one", "RuTe₂ ends, before relaxing and in one cell of its face, in Te₃, Te at 0.9 Å, Ru₄ at 1.4 Å, Te at 1.8 Å", "CaCd₂As₂ ends, before relaxing and in one cell of its face, in Cd, As at 0.9 Å, Ca at 2.6 Å"], "other_endings": ["in the same DFT with RuTe₂ ending in Te, Te₂ at 0.9 Å, Te at 1.9 Å, Ru₄ at 2.3 Å (the cut goes through a plane of Te₃, and leaves it partly filled, with Te), which ranks 0.06 J/m² behind: valence offset +0.45 eV, conduction offset +0.65 eV, dipole −1.01 eV and work of separation 1.14 J/m², with a bare ionisation energy of 5.89 eV for RuTe₂ and As–Te nearest across (its joined cell's furthest atom, of Te, moved 2.69 Å; less sure, for states deep in a bare slab's gap, a rearranged joined cell and a rearranged bare slab)"], "bonding": "shortest distance across 2.73 Å (As–Te, the film's atom first); contacts within 1.17 times their covalent radii and 0.7 Å of both atoms' shortest: As–Te 4.2 per nm² at 2.73–2.74 Å, Cd–Ru 4.2 per nm² at 2.82–2.84 Å, Cd–Te 5.6 per nm² at 2.83–2.86 Å", "structure": {"cell_A": [[9.075, 0.0, 0.0], [-4.537, 7.859, 0.0], [0.0, 0.0, 61.44]], "symbols": "Te Te Te Te Ru Ru Ru Ru Te Te Te Te Te Te Te Te Ru Ru Ru Ru Te Te Te Te Te Te Te Te Ru Ru Ru Ru Te Te Te Te Te Te Te Te Ru Ru Ru Ru Te Te Te Te Te Te Te Te Ru Ru Ru Ru Te Te Te Te Te Te Te Te Ru Ru Ru Ru Te Te Te Te Cd As Ca As Cd Cd As Ca As Cd Cd As Ca As Cd Cd As Ca As Cd Cd As Ca As Cd Cd As Ca As Cd Cd As Ca As Cd Cd As Ca As Cd Cd As Ca As Cd Cd As Ca As Cd Cd As Ca As Cd Cd As Ca As Cd Cd As Ca As Cd Cd As Ca As Cd Cd As Ca As Cd Cd As Ca As Cd", "substrate_atoms": 72, "positions_from_the_learned_potential_A": [[4.0, 4.99, 6.56], [2.75, 0.97, 6.55], [6.86, 1.88, 6.55], [0.0, 5.24, 7.26], [4.54, 2.62, 7.77], [0.04, 2.59, 7.85], [2.27, 6.61, 7.85], [-2.31, 6.52, 7.85], [-4.53, 7.86, 8.28], [5.63, 0.66, 9.16], [5.69, 4.55, 9.15], [2.29, 2.65, 9.15], [-1.19, 7.17, 10.07], [-1.07, 3.24, 10.07], [2.27, 5.31, 10.06], [0.0, 0.0, 11.07], [0.0, 5.24, 11.46], [4.54, 5.24, 11.46], [2.27, 1.31, 11.46], [6.81, 1.31, 11.46], [4.54, 2.62, 11.91], [1.15, 3.28, 12.85], [1.12, 7.21, 12.85], [-2.27, 5.22, 12.85], [7.92, 1.96, 13.79], [3.42, 5.88, 13.79], [2.27, 0.02, 13.79], [4.54, 2.62, 14.73], [0.0, 0.0, 15.17], [4.54, 0.0, 15.17], [-2.27, 3.93, 15.17], [2.27, 3.93, 15.17], [0.0, 5.24, 15.61], [-3.39, 5.9, 16.55], [1.12, 1.97, 16.55], [2.27, 7.84, 16.55], [3.39, 4.57, 17.49], [3.42, 0.65, 17.49], [6.81, 2.64, 17.49], [0.0, 5.24, 18.43], [4.54, 2.62, 18.87], [0.0, 2.62, 18.87], [2.27, 6.55, 18.87], [-2.27, 6.55, 18.87], [0.0, 0.0, 19.32], [5.69, 0.66, 20.26], [5.66, 4.59, 20.26], [2.27, 2.6, 20.26], [-1.15, 7.19, 21.2], [-1.12, 3.26, 21.2], [2.27, 5.26, 21.2], [0.0, 0.0, 22.14], [-0.0, 5.24, 22.56], [4.54, 5.24, 22.57], [2.26, 1.31, 22.57], [6.81, 1.31, 22.57], [4.54, 2.62, 23.04], [1.14, 3.28, 23.94], [1.13, 7.21, 23.94], [-2.27, 5.23, 23.94], [7.91, 1.97, 24.91], [3.42, 5.87, 24.91], [2.28, 0.03, 24.91], [4.53, 2.62, 25.93], [9.07, 0.0, 26.29], [0.04, 7.83, 26.18], [-2.27, 3.98, 26.18], [2.22, 3.91, 26.18], [-0.0, 5.24, 26.73], [5.59, 5.83, 27.65], [1.23, 1.94, 27.65], [6.78, 0.11, 27.65], [-2.28, 6.57, 54.89], [2.26, 1.33, 54.38], [-0.01, 0.03, 52.62], [-2.28, 6.57, 50.98], [2.26, 1.33, 50.11], [-2.28, 6.57, 48.2], [2.26, 1.33, 47.3], [-0.01, 0.02, 45.65], [-2.28, 6.57, 43.99], [2.26, 1.33, 43.1], [-2.28, 6.57, 41.19], [2.26, 1.33, 40.3], [-0.01, 0.02, 38.64], [-2.28, 6.57, 36.99], [2.26, 1.33, 36.09], [-2.28, 6.57, 34.18], [2.25, 1.3, 33.32], [-0.01, 0.01, 31.54], [-2.33, 6.5, 29.97], [3.54, 0.66, 28.68], [4.53, 2.64, 54.89], [4.52, 5.25, 54.38], [2.26, 3.96, 52.62], [4.53, 2.64, 50.98], [4.53, 5.26, 50.11], [4.53, 2.64, 48.2], [4.53, 5.26, 47.3], [2.26, 3.95, 45.65], [4.53, 2.64, 43.99], [4.53, 5.26, 43.1], [4.53, 2.64, 41.19], [4.53, 5.26, 40.3], [2.26, 3.95, 38.64], [4.53, 2.64, 36.99], [4.53, 5.26, 36.09], [4.53, 2.64, 34.18], [4.51, 5.28, 33.32], [2.3, 3.85, 31.71], [4.53, 2.62, 30.22], [3.33, 4.47, 28.68], [2.26, 6.57, 54.89], [6.79, 1.33, 54.38], [4.52, 0.03, 52.62], [2.26, 6.57, 50.98], [6.8, 1.33, 50.11], [2.26, 6.57, 48.2], [6.8, 1.33, 47.3], [4.53, 0.02, 45.65], [2.26, 6.57, 43.99], [6.8, 1.33, 43.1], [2.26, 6.57, 41.19], [6.8, 1.33, 40.3], [4.53, 0.02, 38.64], [2.26, 6.57, 36.99], [6.8, 1.33, 36.09], [2.26, 6.57, 34.18], [6.82, 1.33, 33.32], [4.6, 0.09, 31.72], [2.25, 6.63, 29.97], [6.73, 2.74, 28.68], [-0.01, 2.64, 54.89], [-0.01, 5.25, 54.38], [-2.28, 3.96, 52.62], [-0.01, 2.64, 50.98], [-0.01, 5.26, 50.11], [-0.01, 2.64, 48.2], [-0.01, 5.26, 47.3], [-2.28, 3.95, 45.65], [-0.01, 2.64, 43.99], [-0.01, 5.26, 43.1], [-0.01, 2.64, 41.19], [-0.01, 5.26, 40.3], [-2.28, 3.95, 38.64], [-0.01, 2.64, 36.99], [-0.01, 5.26, 36.09], [-0.01, 2.64, 34.18], [-0.01, 5.26, 33.27], [6.69, 3.96, 31.72], [0.07, 2.6, 29.97], [-0.0, 5.25, 29.57]], "relaxed_positions_A": [[4.0, 4.99, 6.56], [2.75, 0.97, 6.55], [6.86, 1.88, 6.55], [0.0, 5.24, 7.26], [4.54, 2.62, 7.77], [0.04, 2.59, 7.85], [2.27, 6.61, 7.85], [-2.31, 6.52, 7.85], [-4.53, 7.86, 8.28], [5.63, 0.66, 9.16], [5.69, 4.55, 9.15], [2.29, 2.65, 9.15], [-1.19, 7.17, 10.07], [-1.07, 3.24, 10.07], [2.27, 5.31, 10.06], [0.0, 0.0, 11.07], [0.0, 5.24, 11.46], [4.54, 5.24, 11.46], [2.27, 1.31, 11.46], [6.81, 1.31, 11.46], [4.54, 2.62, 11.91], [1.15, 3.28, 12.85], [1.12, 7.21, 12.85], [-2.27, 5.22, 12.85], [7.92, 1.96, 13.79], [3.42, 5.88, 13.79], [2.27, 0.02, 13.79], [4.54, 2.62, 14.73], [0.0, 0.0, 15.17], [4.54, 0.0, 15.17], [-2.27, 3.93, 15.17], [2.27, 3.93, 15.17], [0.0, 5.24, 15.61], [-3.39, 5.9, 16.55], [1.12, 1.97, 16.55], [2.27, 7.84, 16.55], [3.39, 4.57, 17.49], [3.42, 0.65, 17.49], [6.81, 2.64, 17.49], [0.0, 5.24, 18.43], [4.54, 2.62, 18.87], [0.0, 2.62, 18.87], [2.27, 6.55, 18.87], [-2.27, 6.55, 18.87], [0.0, 0.0, 19.32], [5.69, 0.66, 20.26], [5.66, 4.59, 20.26], [2.27, 2.6, 20.26], [-1.15, 7.19, 21.2], [-1.12, 3.26, 21.2], [2.27, 5.26, 21.2], [0.0, 0.0, 22.14], [-0.0, 5.24, 22.57], [4.54, 5.24, 22.58], [2.27, 1.32, 22.58], [6.8, 1.31, 22.58], [4.54, 2.62, 23.06], [1.14, 3.28, 23.94], [1.12, 7.21, 23.94], [-2.27, 5.23, 23.94], [7.9, 1.96, 24.9], [3.42, 5.86, 24.9], [2.28, 0.03, 24.9], [4.53, 2.62, 25.95], [9.07, -0.0, 26.3], [0.02, 7.82, 26.21], [-2.24, 3.97, 26.21], [2.22, 3.94, 26.21], [-0.0, 5.24, 26.71], [5.57, 5.82, 27.63], [1.25, 1.92, 27.62], [6.78, 0.13, 27.62], [-2.28, 6.56, 54.97], [2.26, 1.32, 54.46], [-0.01, 0.02, 52.69], [-2.27, 6.56, 51.05], [2.26, 1.32, 50.18], [-2.27, 6.56, 48.27], [2.26, 1.32, 47.38], [-0.0, 0.01, 45.72], [-2.27, 6.56, 44.07], [2.26, 1.32, 43.18], [-2.27, 6.56, 41.26], [2.26, 1.32, 40.37], [-0.0, 0.01, 38.72], [-2.27, 6.56, 37.06], [2.26, 1.32, 36.17], [-2.27, 6.56, 34.26], [2.25, 1.3, 33.38], [-0.0, 0.01, 31.6], [-2.34, 6.51, 30.0], [3.52, 0.67, 28.76], [4.53, 2.63, 54.97], [4.53, 5.25, 54.46], [2.26, 3.95, 52.69], [4.53, 2.63, 51.05], [4.53, 5.25, 50.18], [4.53, 2.63, 48.27], [4.53, 5.25, 47.38], [2.26, 3.94, 45.72], [4.53, 2.63, 44.07], [4.53, 5.25, 43.18], [4.53, 2.63, 41.26], [4.53, 5.25, 40.37], [2.26, 3.94, 38.72], [4.53, 2.63, 37.06], [4.53, 5.25, 36.17], [4.53, 2.63, 34.26], [4.51, 5.27, 33.39], [2.29, 3.85, 31.77], [4.54, 2.63, 30.25], [3.33, 4.49, 28.74], [2.26, 6.56, 54.97], [6.8, 1.32, 54.46], [4.53, 0.02, 52.69], [2.26, 6.56, 51.05], [6.8, 1.32, 50.18], [2.26, 6.56, 48.27], [6.8, 1.32, 47.38], [4.53, 0.01, 45.72], [2.26, 6.56, 44.07], [6.8, 1.32, 43.18], [2.26, 6.56, 41.26], [6.8, 1.32, 40.37], [4.53, 0.01, 38.72], [2.26, 6.56, 37.06], [6.8, 1.32, 36.17], [2.26, 6.56, 34.26], [6.82, 1.33, 33.39], [4.61, 0.08, 31.77], [2.25, 6.65, 30.0], [6.75, 2.72, 28.76], [-0.01, 2.63, 54.97], [-0.01, 5.25, 54.46], [-2.28, 3.95, 52.69], [-0.01, 2.63, 51.05], [-0.0, 5.25, 50.18], [-0.0, 2.63, 48.27], [-0.0, 5.25, 47.38], [-2.27, 3.94, 45.72], [-0.0, 2.63, 44.07], [-0.0, 5.25, 43.18], [-0.0, 2.63, 41.26], [-0.0, 5.25, 40.37], [-2.27, 3.94, 38.72], [-0.0, 2.63, 37.06], [-0.0, 5.25, 36.17], [-0.0, 2.63, 34.26], [-0.01, 5.26, 33.34], [6.71, 3.97, 31.77], [0.08, 2.59, 30.0], [-0.0, 5.24, 29.57]], "largest_force_eV_per_A": 0.053}, "notes_on_the_results": {"warnings": ["Alone, the slab of RuTe₂ has states deep in its gap, as a face that isn't fully reconstructed does. Its bare levels, the dipole and the work may therefore be far from a real surface's, and so may the line-up where the crystals hardly bond.", "The joined cell has rearranged, moving an atom of Cd in CaCd₂As₂ by 1.5 Å, and another search could end elsewhere."]}, "run_times": ["structure search with the learned potential PET-MAD and D3 (152 atoms): 220 s on 16 vCPUs (Intel Xeon).", "r²SCAN+rVV10 potentials and edges of a bulk crystal in our DFT code, 2 runs (5 to 12 atoms): 4 to 9 s each on 16 vCPUs (AMD EPYC).", "HSE06 band edges of a bulk crystal in our DFT code, 2 runs (5 to 12 atoms): 9 to 16 s each on 16 vCPUs (AMD EPYC, Intel Xeon).", "r²SCAN+rVV10 relaxation of a slab in our DFT code, 5 runs (72 to 152 atoms): 51 to 708 s each on 16 vCPUs (AMD EPYC).", "r²SCAN+rVV10 single point of a slab in our DFT code, 2 runs (152 atoms): 480 to 510 s each on 60 vCPUs (AMD EPYC).", "r²SCAN+rVV10 single point of a slab in our DFT code, 3 runs (72 to 80 atoms): 131 to 156 s each on 16 vCPUs (AMD EPYC)."]}